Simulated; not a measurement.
{"series": "Adsorption of C6H6 on H-ended (100) faces", "what_changes": "the semiconductor", "about": "These values are gathered from the members' own records, and the series may have further members that aren't given here. A pair of members is compared in the methods that have both. The methods disagree on it if two put it in opposite orders, each by more than any stated margin, and it's otherwise too close to tell if one is within that margin. Signs are counted likewise. A percentage is null where the mean size is within the margin. Agreement between methods doesn't show that they're right.", "quantities": [{"quantity": "adsorption energy, in eV", "methods_and_checks": ["Plane-wave PAW DFT, with one adsorbate in a periodic slab's cell. A learned potential proposed the poses, r²SCAN+rVV10 relaxed the best, and the other functionals took its lowest structure, which they relaxed again on metals and left as it was elsewhere, so another form may be lower in them. Each value is for the lowest structure found in which the adsorbate stays whole, counted from the clean slab and the free adsorbate, and is negative for binding. A member that reacted in every start, or in effect in its lowest structure, is missing. Reactions weren't searched for and no barrier was calculated, so a member with no remark on a lower product may be only metastable too. Members can also differ in their cell, as each one's coverage shows, and unlike surfaces in their slab's thickness and in how fully they're ended."], "members": [{"member": "diamond(100)-(2×1), with one H on each dimer atom", "note": "1.0 per nm²; no bond to the surface; its class is unchecked against measurements", "r²SCAN+rVV10": -0.4, "rev-vdW-DF2": -0.35, "RPBE-D3": -0.38, "HSE06-D3": -0.43, "ωB97M-V": -0.49}, {"member": "Si(100)-(2×1), with one H on each dimer atom", "note": "0.8 per nm²; no bond to the surface; its class is unchecked against measurements", "r²SCAN+rVV10": -0.27, "rev-vdW-DF2": -0.27, "RPBE-D3": -0.29, "HSE06-D3": -0.36, "ωB97M-V": -0.34}, {"member": "Si₀.₅Ge₀.₅(100)-(2×1), with one H on each dimer atom", "note": "0.8 per nm²; no bond to the surface; its class is unchecked against measurements", "r²SCAN+rVV10": -0.28, "rev-vdW-DF2": -0.28, "RPBE-D3": -0.31, "HSE06-D3": -0.39, "ωB97M-V": -0.35}], "agreement": {"margin": 0.05, "all methods": {"on_each_member's_sign": {"agree": 3, "disagree": 0}, "on_each_pair's_order": {"agree": 1, "disagree": 0, "too_close_to_tell": 2}}, "rev-vdW-DF2 against r²SCAN+rVV10": {"on_each_member's_sign": {"agree": 3, "disagree": 0}, "on_each_pair's_order": {"agree": 2, "disagree": 0, "too_close_to_tell": 1}, "mean_difference": 0.0167, "mean_absolute_difference_as_percent_of_the_mean_size": 5.3, "mean_absolute_difference_in_changes_between_members_as_percent_of_their_mean_size": 38.5}, "RPBE-D3 against r²SCAN+rVV10": {"on_each_member's_sign": {"agree": 3, "disagree": 0}, "on_each_pair's_order": {"agree": 2, "disagree": 0, "too_close_to_tell": 1}, "mean_difference": -0.01, "mean_absolute_difference_as_percent_of_the_mean_size": 7.4, "mean_absolute_difference_in_changes_between_members_as_percent_of_their_mean_size": 38.5}, "HSE06-D3 against r²SCAN+rVV10": {"on_each_member's_sign": {"agree": 3, "disagree": 0}, "on_each_pair's_order": {"agree": 1, "disagree": 0, "too_close_to_tell": 2}, "mean_difference": -0.0767, "mean_absolute_difference_as_percent_of_the_mean_size": 24.2, "mean_absolute_difference_in_changes_between_members_as_percent_of_their_mean_size": 61.5}, "ωB97M-V against r²SCAN+rVV10": {"on_each_member's_sign": {"agree": 3, "disagree": 0}, "on_each_pair's_order": {"agree": 2, "disagree": 0, "too_close_to_tell": 1}, "mean_difference": -0.0767, "mean_absolute_difference_as_percent_of_the_mean_size": 24.2, "mean_absolute_difference_in_changes_between_members_as_percent_of_their_mean_size": 15.4}}}]}